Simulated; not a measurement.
{"material": "Pbcn BiVO₄(010) on I4₁/a CaWO₄(001)", "family": "junctions of semiconductors and insulators", "design": {"substrate": "CaWO4", "film": "BiVO4 Pbcn", "fit": 1}, "method": "One abrupt interface between two stoichiometric slabs in vacuum, at 0 K, with the film strained to the substrate. Indices are on the axes of each space group's standard setting. Each crystal was relaxed beforehand in r²SCAN+rVV10 in VASP. The learned potential PET-MAD ranked its faces and endings, and with D3 chose the arrangement, and but for magnetic metals and some other magnets set the film's thinning and inner displacements and each slab's far face, which DFT holds as they are. r²SCAN+rVV10 in our DFT code (PAW, 480 eV, dipole correction) relaxed up to 6 Å on each side of the interface, and the same atoms of each slab alone, for up to three pairs of endings. The values are those of the pair with the highest work of separation less the cost of its two cuts, which is the potential's less what the bare slabs gain in DFT. Band edges are those of the unstrained bulk crystals in HSE06, plus any spin–orbit shift from r²SCAN in VASP, lined up by the atoms' potentials in each slab's middle, and followed to the interface along any field there.", "check_against_measurements": {"summary": "The valence offsets were compared with published measurements on 103 pairs, whatever face was measured, and the conduction offsets on 40, many of them derived from measured gaps. They were 0.91 and 0.93 eV off (root mean square). Half of the valence offsets were within 0.38 eV, but 19 missed by over 1 eV, and the worst by 3.9 eV. Sorted afterwards, those with a face that is said to be made neutral by a partly filled plane, or with a warning of a field, did no better than predicting no change, and those with a gap of over 6 eV were about 1.2 eV off. The work and the dipole are unchecked. About a fifth of the library was added after this comparison: most of its magnets, ordered alloys and semimetals, every crystal of over 24 atoms, and those with Pr, Nd or a noble gas.", "properties": {"valence offset": {"bar": "missed, with a mean error in a change of 0.92 eV, against a bar of 0.35 and 1.76 for predicting no change", "least_change_taken_as_resolved": "0.95 eV"}, "conduction offset": {"bar": "missed, with a mean error in a change of 0.70 eV, against a bar of 0.35 and 1.42 for predicting no change", "least_change_taken_as_resolved": "0.95 eV"}}}, "warnings": ["Nothing tests how far the two crystals would react in time, or whether this interface could be grown. Other faces, endings or oxygen contents can give very different values."], "caution": "Some of these results are doubtful; see the notes after them.", "substrate": {"formula": "CaWO4", "space_group": "I4_1/a", "lattice_lengths_A": [5.222, 5.222, 11.258], "face": "(001)", "cells_in_the_ending": 1, "outer_planes_before_relaxing": "O₂, CaW at 1.0 Å, O₂ at 2.0 Å, O₂ at 2.8 Å", "on_the_relaxed_bare_face": "each element's outermost atom lies at a depth of 0.0 Å for O, 1.0 Å for W and 1.0 Å for Ca", "hse06_gap_eV": 5.58, "r2scan_rvv10_gap_without_spin_orbit_coupling_eV": 4.54, "spin_orbit_coupling_included": true, "bare_ionisation_energy_eV": 8.59, "bare_electron_affinity_eV": 3.0}, "film": {"formula": "BiVO4", "space_group": "Pbcn", "lattice_lengths_A": [5.014, 11.925, 5.257], "face": "(010)", "cells_in_the_ending": 1, "outer_planes_before_relaxing": "O₂, BiV at 1.0 Å, O₂ at 1.9 Å, O₂ at 2.7 Å", "on_the_relaxed_bare_face": "each element's outermost atom lies at a depth of 0.0 Å for O, 1.0 Å for V and 1.0 Å for Bi", "note": "The lattice lengths are the unstrained crystal's, and the bare levels the strained film's.", "hse06_gap_eV": 3.55, "r2scan_rvv10_gap_without_spin_orbit_coupling_eV": 2.7, "spin_orbit_coupling_included": true, "bare_ionisation_energy_eV": 8.13, "bare_electron_affinity_eV": 4.58}, "fit": "1 cell of BiVO₄(010) on 1 of CaWO₄(001), with [001] along [100], in 27.3 Å² and 90 atoms; the film is strained by +4.2% and −0.7% in the plane and −1.4% along its normal", "values": {"valence_offset_eV": 0.76, "conduction_offset_eV": -1.27, "work_of_separation_J_per_m2": 1.27, "shortest_distance_across_A": 2.48, "interface_dipole_eV": 0.31, "alignment": "straddling (type I), with the lower conduction edge in BiVO₄ and the higher valence edge in BiVO₄"}, "standard_errors": {}, "definitions": {"valence_offset_eV": "The film's valence edge less the substrate's.", "conduction_offset_eV": "The film's conduction edge less the substrate's.", "work_of_separation_J_per_m2": "The energy to part the interface into two relaxed slabs, with the film still strained.", "shortest_distance_across_A": "The shortest distance between an atom of the substrate and one of the film.", "interface_dipole_eV": "How far joining raises the film's levels against the substrate's, from where a common vacuum level puts them."}, "search": ["the learned potential PET-MAD, with D3's dispersion, relaxed 32 placings, and has a work of separation of 1.21 J/m² for this one", "CaWO₄ ends, before relaxing and in one cell of its face, in O₂, CaW at 1.0 Å, O₂ at 2.0 Å, O₂ at 2.8 Å", "BiVO₄ ends, before relaxing and in one cell of its face, in O₂, BiV at 1.0 Å, O₂ at 1.9 Å, O₂ at 2.7 Å"], "other_endings": [], "bonding": "shortest distance across 2.48 Å (O–Ca, the film's atom first); contacts within 1.17 times their covalent radii and 0.7 Å of both atoms' shortest: O–Ca 7.3 per nm² at 2.48–2.49 Å", "structure": {"cell_A": [[5.222, 0.0, 0.0], [0.0, 5.222, 0.0], [0.0, 0.0, 56.0]], "symbols": "O O Ca W O O O O Ca W O O O O Ca W O O O O Ca W O O O O Ca W O O O O Ca W O O O O Ca W O O O O Bi V O O O O V Bi O O O O Bi V O O O O V Bi O O O O Bi V O O O O V Bi O O O O Bi V O O O O V Bi O O", "substrate_atoms": 42, "positions_from_the_learned_potential_A": [[0.89, 4.07, 6.96], [4.33, 1.17, 6.96], [2.61, 2.61, 7.97], [5.22, 0.0, 7.95], [3.93, 4.31, 8.85], [1.29, 0.91, 8.85], [1.25, 3.47, 9.76], [3.97, 1.75, 9.76], [2.61, 0.0, 10.7], [5.22, 2.61, 10.71], [4.4, 3.86, 11.69], [0.82, 1.36, 11.69], [3.43, 1.35, 12.57], [1.79, 3.87, 12.57], [0.0, 0.0, 13.55], [2.61, 2.61, 13.55], [1.35, 1.79, 14.53], [3.87, 3.43, 14.53], [3.87, 0.82, 15.39], [1.35, 4.4, 15.39], [0.0, 2.61, 16.37], [2.61, 0.0, 16.37], [1.79, 1.26, 17.34], [3.43, 3.96, 17.34], [0.82, 3.96, 18.2], [4.4, 1.26, 18.2], [2.61, 2.61, 19.18], [0.0, 0.0, 19.18], [3.96, 4.4, 20.16], [1.26, 0.82, 20.16], [1.27, 3.42, 21.04], [3.95, 1.8, 21.04], [2.61, 5.22, 22.01], [5.22, 2.61, 22.0], [4.42, 3.87, 22.99], [0.79, 1.35, 22.98], [3.4, 1.32, 23.87], [1.82, 3.9, 23.87], [5.22, 5.22, 24.88], [2.61, 2.61, 24.83], [1.3, 1.84, 25.77], [3.91, 3.37, 25.78], [4.14, 3.26, 49.04], [1.13, 1.74, 48.92], [2.54, 0.07, 48.0], [5.21, 2.59, 48.02], [0.86, 3.97, 47.18], [4.29, 1.32, 47.09], [1.75, 1.23, 46.28], [3.45, 3.95, 46.3], [2.63, 2.6, 45.48], [5.2, 5.2, 45.37], [3.72, 1.91, 44.42], [1.51, 3.3, 44.47], [1.09, 0.68, 43.13], [4.1, 4.52, 43.13], [2.6, 2.6, 42.23], [5.21, 5.21, 42.07], [4.36, 1.31, 41.23], [0.83, 3.88, 41.25], [3.44, 3.88, 40.44], [1.75, 1.31, 40.45], [2.6, 5.21, 39.61], [5.21, 2.59, 39.46], [1.49, 4.52, 38.55], [3.71, 0.69, 38.55], [4.18, 3.4, 37.25], [1.01, 1.8, 37.25], [2.59, 5.22, 36.35], [5.21, 2.6, 36.17], [0.92, 3.89, 35.35], [4.27, 1.32, 35.35], [1.66, 1.32, 34.58], [3.53, 3.89, 34.58], [2.6, 2.6, 33.75], [5.2, 5.22, 33.58], [3.62, 1.8, 32.68], [1.57, 3.39, 32.68], [1.07, 0.74, 31.39], [4.11, 4.46, 31.39], [2.6, 2.61, 30.48], [5.2, 5.21, 30.35], [4.36, 1.32, 29.54], [0.83, 3.88, 29.55], [3.41, 3.94, 28.65], [1.79, 1.26, 28.65], [2.6, 5.22, 27.74], [5.21, 2.59, 27.76], [1.42, 4.48, 26.78], [3.8, 0.74, 26.79]], "relaxed_positions_A": [[0.89, 4.07, 6.96], [4.33, 1.17, 6.96], [2.61, 2.61, 7.97], [5.22, 0.0, 7.95], [3.93, 4.31, 8.85], [1.29, 0.91, 8.85], [1.25, 3.47, 9.76], [3.97, 1.75, 9.76], [2.61, 0.0, 10.7], [5.22, 2.61, 10.71], [4.4, 3.86, 11.69], [0.82, 1.36, 11.69], [3.43, 1.35, 12.57], [1.79, 3.87, 12.57], [0.0, 0.0, 13.55], [2.61, 2.61, 13.55], [1.35, 1.79, 14.53], [3.87, 3.43, 14.53], [3.87, 0.82, 15.39], [1.35, 4.4, 15.39], [0.0, 2.61, 16.37], [2.61, 0.0, 16.37], [1.79, 1.26, 17.34], [3.43, 3.96, 17.34], [0.82, 3.96, 18.2], [4.4, 1.26, 18.2], [2.61, 2.61, 19.18], [0.0, 0.0, 19.18], [3.96, 4.4, 20.16], [1.26, 0.82, 20.16], [1.26, 3.42, 21.03], [3.96, 1.8, 21.03], [2.61, 5.22, 22.0], [5.22, 2.61, 22.0], [4.41, 3.86, 22.98], [0.81, 1.36, 22.98], [3.41, 1.32, 23.85], [1.81, 3.89, 23.85], [5.22, 5.22, 24.87], [2.61, 2.61, 24.8], [1.31, 1.84, 25.77], [3.9, 3.37, 25.77], [4.14, 3.26, 49.02], [1.13, 1.75, 48.91], [2.54, 0.07, 47.99], [5.22, 2.59, 48.01], [0.86, 3.97, 47.17], [4.3, 1.32, 47.07], [1.75, 1.24, 46.27], [3.45, 3.96, 46.28], [2.63, 2.6, 45.47], [5.2, 5.2, 45.36], [3.72, 1.91, 44.41], [1.51, 3.3, 44.45], [1.1, 0.68, 43.12], [4.1, 4.52, 43.12], [2.6, 2.61, 42.22], [5.21, 5.21, 42.06], [4.36, 1.31, 41.22], [0.83, 3.88, 41.23], [3.44, 3.88, 40.43], [1.75, 1.32, 40.44], [2.6, 5.22, 39.6], [5.21, 2.59, 39.44], [1.49, 4.53, 38.54], [3.71, 0.69, 38.54], [4.18, 3.4, 37.23], [1.02, 1.81, 37.23], [2.59, 5.22, 36.33], [5.21, 2.6, 36.16], [0.92, 3.89, 35.34], [4.28, 1.32, 35.33], [1.66, 1.32, 34.57], [3.53, 3.89, 34.56], [2.6, 2.6, 33.74], [5.2, 5.22, 33.57], [3.63, 1.8, 32.67], [1.57, 3.4, 32.67], [1.08, 0.74, 31.38], [4.11, 4.47, 31.38], [2.6, 2.6, 30.47], [5.21, 5.21, 30.34], [4.37, 1.33, 29.53], [0.83, 3.87, 29.54], [3.41, 3.94, 28.64], [1.79, 1.26, 28.64], [2.6, 5.21, 27.72], [5.21, 2.6, 27.76], [1.41, 4.47, 26.77], [3.8, 0.74, 26.77]], "largest_force_eV_per_A": 0.015}, "notes_on_the_results": {"known_limit": "Our DFT code often warns that a k-mesh, which is shifted off Γ, lacks the crystal's symmetry. For 107 bulk crystals with that warning, the HSE06 gaps were within 0.1 eV of VASP's. Its effect on the slabs is untested. Pbcn BiVO₄'s gap here, which adds spin–orbit shifts from r²SCAN in VASP to HSE06's edges at a set of k-points, is probably wider than HSE06's own. "}, "run_times": ["structure search with the learned potential PET-MAD and D3 (90 atoms): 223 s on 16 vCPUs (AMD EPYC).", "r²SCAN+rVV10 potentials and edges of a bulk crystal in our DFT code, 2 runs (12 to 24 atoms): 8 to 9 s each on 16 vCPUs (AMD EPYC, Intel Xeon).", "HSE06 band edges of a bulk crystal in our DFT code (12 atoms): 14 s on 16 vCPUs (AMD EPYC).", "HSE06 band edges of a bulk crystal in our DFT code (24 atoms): 12 s on 60 vCPUs (AMD EPYC).", "r²SCAN+rVV10 relaxation of a slab in our DFT code, 3 runs (42 to 90 atoms): 104 to 181 s each on 16 vCPUs (Intel Xeon).", "r²SCAN+rVV10 single point of a slab in our DFT code, 3 runs (42 to 90 atoms): 27 to 102 s each on 16 vCPUs (Intel Xeon)."]}